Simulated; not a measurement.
{"formula": "Mg2B25", "space_group": "P-4n2", "property": "a calculation that gave no result", "of": {"calculation": "the phonons' Boltzmann equation", "settings": {"functional": "r2SCAN", "temperature": 300, "grain": 100}}, "method": {"name": "the phonons' Boltzmann equation, for the crystal as relaxed in r²SCAN", "program": "dft"}, "notes": ["The remaining notes are on the crystal's structure and ground state.", "r²SCAN can give a metal moments that are too large, or that the real one lacks, and can choose the wrong order."], "caution": "The crystal's structure or ground state is in some doubt; see the notes after the results.", "structure": {"cell": {"a": 9.063, "c": 5.051}, "sites": [["Mg", "2a", 0, 0, 0], ["Mg", "2c", 0, 0.5, 0.25], ["B", "2b", 0, 0, 0.5], ["B", "8i", 0.0773, 0.2407, 0.9149], ["B", "8i", 0.0807, 0.3264, 0.5983], ["B", "8i", 0.0921, 0.7694, 0.0878], ["B", "8i", 0.0997, 0.6921, 0.4154], ["B", "8i", 0.1211, 0.1343, 0.619], ["B", "8i", 0.2371, 0.2527, 0.4156]], "relaxed_in": "r²SCAN", "starting_structure": "a guess, made by putting other elements into another crystal's structure, and relaxing or resizing it with learned potentials"}, "ground_state": {"method": "r²SCAN", "program": "dft", "energy_above_hull_meV_per_atom": 0, "magnetic_order": "ferromagnetic", "kind_of_order_is_decided_in_this_method": false}, "notes_on_the_results": {"notes": ["The conductivity isn't settled, since in 1 of the first 2 pairs of displaced supercells the electrons settled with other magnetic moments than the crystal's at rest. The supercells have other k-points and another smearing than the ground state, which can change a metal's moments too.", "The remaining notes are on the crystal's structure and ground state.", "The magnetic order is undecided, since a rougher run with opposed spins, which are slight within the atomic spheres, ended near or below parallel spins and wasn't followed up."]}, "run_times": {"this_calculation": ["Drawing of randomly displaced supercells: 6 s on 4 vCPUs (AMD EPYC).", "r²SCAN single point, 4 runs (spin-polarised): from 2.0 min to 2.6 min (both of those: 162 atoms, 18 k-points) on 16 vCPUs (AMD EPYC), summing to 9.4 min.", "Together these used 2.5 vCPU-hours."]}}